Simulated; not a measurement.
{"material": "Cmcm Zr₃AlN(010) on R-3 Te₄O₉(0001)", "family": "metals on semiconductors and insulators", "design": {"substrate": "Te4O9", "film": "Zr3AlN", "fit": 1}, "method": "Our DFT code. r²SCAN+rVV10 with PAW at 480 eV and a dipole correction, on two stoichiometric slabs that meet at one interface, in vacuum. A metal's slab is about 12 Å thick, and another's about 18 to 22 Å, or less in the densest crystals. The learned potential PET-MAD, with D3, thins the strained film, relaxes each slab's far face, and searches the placings of a few stored endings. It moves a magnetic metal, and some other magnets, only as a whole, and those thin as a usual metal does. For up to three pairs of endings, DFT then relaxes up to 6 Å on each side of the interface, with the rest of the film rigid, and the same atoms of each slab alone. The values are those of the pair with the highest work of separation less the cost of its two cuts, which is the potential's less what the bare slabs gain in DFT. Band edges are the unstrained bulk crystals' in HSE06, plus spin–orbit shifts from r²SCAN in VASP where an element is as heavy as Cu (in a magnet, only with Se, Br, Te or I). They are lined up by the atoms' potentials in each slab's middle, and followed to the interface along any field there. Where a metal's carriers enter r²SCAN's own bands, they are read just behind the relaxed atoms. The crystals were relaxed once beforehand in VASP's r²SCAN+rVV10, and PET-MAD ranked their faces.", "check_against_measurements": {"summary": "The barriers were compared with published measurements on 249 pairs, whatever face was measured and with a pair's two barriers related by its measured gap, and were 0.45 eV off for electrons and 0.53 for holes (root mean square), with the largest misses on wide gaps. Their differences between two substrates under one metal beat predicting none, though for electrons only narrowly without the gaps of over 5 eV, but those between two metals on one substrate didn't: they were 0.44 eV off against 0.38, though 70% of those measured at 0.2 eV or more had the right sign. The works were compared with those of 62 pairs, mostly from liquid drops on ceramics or glass and then raised by 28% (the median by which the solid metals' calculated surface energies exceed their liquids' measured surface tensions), and were 0.76 J/m² too high on average, most of all on nitrides, SiC and diamond, and their differences were worse than predicting none (1.04 against 0.54 J/m²). The dipole is unchecked. Where two metals' barriers were calculated to differ by 0.65 eV or more, the measured difference was typically a third of that, so a ranking of metals is the calculation's, and may not hold in real contacts. The 25 electron barriers that were calculated at 0.6 eV or less, with 1.5 eV or more for holes, were 0.5 eV too low on average. About a fifth of the library was added after this comparison: most of its magnets, ordered alloys and semimetals, every crystal of over 24 atoms, and those with Pr, Nd or a noble gas. Eleven electron barriers with those metals, seven of them Cr's, were then 0.77 eV off, or 0.43 without Cr on BN, which was 2.2 eV too low. Three more were stopped unfinished.", "properties": {"electron barrier": {"bar": "missed, with an error in a change of substrate of 0.63 eV, against a bar of 0.40 and 1.31 for predicting no change", "least_change_taken_as_resolved": "0.65 eV"}, "hole barrier": {"bar": "missed, with an error in a change of substrate of 0.80 eV, against a bar of 0.40 and 1.71 for predicting no change", "least_change_taken_as_resolved": "0.8 eV"}}, "failed": {"a barrier's change between two metals on one substrate": "an error of 0.44 eV, against a bar of 0.40 and 0.38 for predicting no change", "work of separation": "an error in a change of 1.04 J/m², against a bar of 0.45 and 0.54 for predicting no change"}}, "known_limit": "Against measurements of liquid metals on crystals with a gap, this method's works of separation did worse than predicting no change. They are those of ideal, clean faces, and can be many times the measured ones, above all on diamond, SiC and nitrides.", "no_result": "In the learned potential PET-MAD the two crystals' atoms mix at once, so the search found no abrupt interface.", "run_times": ["r²SCAN+rVV10 potentials and edges of a bulk crystal in our DFT code (26 atoms): 13 s on 16 vCPUs (AMD EPYC).", "HSE06 band edges of a bulk crystal in our DFT code (26 atoms): 14 s on 60 vCPUs (Intel Xeon)."]}